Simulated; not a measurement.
{"material": "Fd-3m ZrMo₂(100) on P-3m1 CaI₂(0001)", "family": "metals on semiconductors and insulators", "design": {"substrate": "CaI2", "film": "ZrMo2", "fit": 1}, "method": "One abrupt interface between two stoichiometric slabs in vacuum, at 0 K, with the film strained to the substrate. Indices are on the axes of each space group's standard setting. Each crystal was relaxed beforehand in r²SCAN+rVV10 in VASP. The learned potential PET-MAD ranked its faces and endings, and with D3 chose the arrangement, and but for magnetic metals and some other magnets set the film's thinning and inner displacements and each slab's far face, which DFT holds as they are. r²SCAN+rVV10 in our DFT code (PAW, 480 eV, dipole correction) relaxed up to 6 Å on each side of the interface, and the same atoms of each slab alone, for up to three pairs of endings. The values are those of the pair with the highest work of separation less the cost of its two cuts, which is the potential's less what the bare slabs gain in DFT. Band edges are those of the unstrained bulk crystals in HSE06, plus any spin–orbit shift from r²SCAN in VASP, lined up by the atoms' potentials in each slab's middle, and followed to the interface along any field there.", "check_against_measurements": {"summary": "The barriers were compared with published measurements on 249 pairs, whatever face was measured and with a pair's two barriers related by its measured gap, and were 0.45 eV off for electrons and 0.53 for holes (root mean square), with the largest misses on wide gaps. Their differences between two substrates under one metal beat predicting none, though for electrons only narrowly without the gaps of over 5 eV, but those between two metals on one substrate didn't: they were 0.44 eV off against 0.38, though 70% of those measured at 0.2 eV or more had the right sign. The works were compared with those of 62 pairs, mostly from liquid drops on ceramics or glass and then raised by 28% (the median by which the solid metals' calculated surface energies exceed their liquids' measured surface tensions), and were 0.76 J/m² too high on average, most of all on nitrides, SiC and diamond, and their differences were worse than predicting none (1.04 against 0.54 J/m²). The dipole is unchecked. Where two metals' barriers were calculated to differ by 0.65 eV or more, the measured difference was typically a third of that, so a ranking of metals is the calculation's, and may not hold in real contacts. The 25 electron barriers that were calculated at 0.6 eV or less, with 1.5 eV or more for holes, were 0.5 eV too low on average. About a fifth of the library was added after this comparison: most of its magnets, ordered alloys and semimetals, every crystal of over 24 atoms, and those with Pr, Nd or a noble gas. Eleven electron barriers with those metals, seven of them Cr's, were then 0.77 eV off, or 0.43 without Cr on BN, which was 2.2 eV too low. Three more were stopped unfinished.", "properties": {"electron barrier": {"bar": "missed, with an error in a change of substrate of 0.63 eV, against a bar of 0.40 and 1.31 for predicting no change", "least_change_taken_as_resolved": "0.65 eV"}, "hole barrier": {"bar": "missed, with an error in a change of substrate of 0.80 eV, against a bar of 0.40 and 1.71 for predicting no change", "least_change_taken_as_resolved": "0.8 eV"}}, "failed": {"a barrier's change between two metals on one substrate": "an error of 0.44 eV, against a bar of 0.40 and 0.38 for predicting no change", "work of separation": "an error in a change of 1.04 J/m², against a bar of 0.45 and 0.54 for predicting no change"}}, "known_limit": "Against measurements of liquid metals on crystals with a gap, this method's works of separation did worse than predicting no change. They are those of ideal, clean faces, and can be many times the measured ones, above all on diamond, SiC and nitrides.", "warnings": ["Nothing tests how far the two crystals would react in time, or whether this interface could be grown. Other faces, endings or oxygen contents can give very different values."], "substrate": {"formula": "CaI2", "space_group": "P-3m1", "lattice_lengths_A": [4.473, 4.473, 6.988], "face": "(0001)", "cells_in_the_ending": 1, "outer_planes_before_relaxing": "I, Ca at 1.8 Å", "on_the_relaxed_bare_face": "each element's outermost atom lies at a depth of 0.0 Å for I and 1.8 Å for Ca", "hse06_gap_eV": 4.28, "r2scan_rvv10_gap_without_spin_orbit_coupling_eV": 3.91, "spin_orbit_coupling_included": true, "bare_ionisation_energy_eV": 6.77, "bare_electron_affinity_eV": 2.49}, "film": {"formula": "ZrMo2", "space_group": "Fd-3m", "lattice_lengths_A": [7.587, 7.587, 7.587], "face": "(100)", "cells_in_the_ending": 1, "outer_planes_before_relaxing": "Mo₂, Zr at 0.9 Å, Mo₂ at 1.9 Å, Zr at 2.8 Å", "on_the_relaxed_bare_face": "each element's outermost atom lies at a depth of 0.0 Å for Mo and 0.9 Å for Zr", "note": "The lattice lengths are the unstrained crystal's, and the bare levels the strained film's.", "bare_work_function_eV": 3.85}, "fit": "3 cells of ZrMo₂(100) on 5 of CaI₂(0001), with [001] along [1-100], in 86.6 Å² and 108 atoms; the film is strained by +2.1% and −1.8% in the plane and −0.1% along its normal", "values": {"electron_barrier_eV": 0.67, "hole_barrier_eV": 3.61, "work_of_separation_J_per_m2": 0.59, "shortest_distance_across_A": 2.88, "interface_dipole_eV": 0.69}, "standard_errors": {}, "definitions": {"electron_barrier_eV": "The substrate's conduction edge less the Fermi level.", "hole_barrier_eV": "The Fermi level less the substrate's valence edge.", "work_of_separation_J_per_m2": "The energy to part the interface into two relaxed slabs, with the film still strained.", "shortest_distance_across_A": "The shortest distance between an atom of the substrate and one of the film.", "interface_dipole_eV": "How far joining raises the film's levels against the substrate's, from where a common vacuum level puts them."}, "search": ["the learned potential PET-MAD, with D3's dispersion, relaxed 32 placings of 2 pairs of endings, and has a work of separation of 0.61 J/m² for this one", "CaI₂ ends, before relaxing and in one cell of its face, in I, Ca at 1.8 Å", "ZrMo₂ ends, before relaxing and in one cell of its face, in Mo₂, Zr at 0.9 Å, Mo₂ at 1.9 Å, Zr at 2.8 Å"], "other_endings": ["in the same DFT with ZrMo₂ ending in Zr, Mo₂ at 0.9 Å, Zr at 1.9 Å, Mo₂ at 2.8 Å, which ranks 0.07 J/m² behind: electron barrier 0.94 eV, hole barrier 3.34 eV, dipole +0.10 eV and work of separation 0.49 J/m², with a bare work function of 3.53 eV for ZrMo₂ and Mo–I nearest across (its joined cell's furthest atom, of Ca, moved 1.51 Å; less sure, for a rearranged joined cell)"], "bonding": "shortest distance across 2.88 Å (Mo–I, the film's atom first); contacts within 1.17 times their covalent radii and 0.7 Å of both atoms' shortest: Mo–I 6.9 per nm² at 2.88–3.00 Å, Zr–I 1.2 per nm² at 3.38 Å, Mo–Ca 1.2 per nm² at 3.46 Å", "structure": {"cell_A": [[0.0, 7.747, 0.0], [-11.182, -3.873, 0.0], [0.0, 0.0, 44.8]], "symbols": "I Ca I I Ca I I Ca I I Ca I I Ca I I Ca I I Ca I I Ca I I Ca I I Ca I I Ca I I Ca I I Ca I I Ca I I Ca I Zr Mo Mo Zr Mo Mo Zr Mo Mo Zr Mo Mo Zr Mo Mo Zr Mo Mo Zr Mo Mo Zr Mo Mo Zr Mo Mo Zr Mo Mo Zr Mo Mo Zr Mo Mo Zr Mo Mo Zr Mo Mo Zr Mo Mo Zr Mo Mo Zr Mo Mo Zr Mo Mo Zr Mo Mo Zr Mo Mo Zr Mo Mo", "substrate_atoms": 45, "positions_from_the_learned_potential_A": [[-6.71, 1.29, 6.54], [-8.95, -0.0, 8.3], [-8.95, 2.58, 10.08], [-6.71, 1.29, 13.54], [-8.95, 0.0, 15.32], [-8.95, 2.58, 17.1], [-6.69, 1.26, 20.22], [-8.9, 0.01, 21.91], [-8.97, 2.53, 23.83], [-2.24, 1.29, 6.54], [-4.48, -0.0, 8.3], [-4.47, 2.58, 10.08], [-2.24, 1.29, 13.54], [-4.47, 0.0, 15.32], [-4.47, 2.58, 17.1], [-2.24, 1.56, 20.69], [-4.49, -0.07, 21.9], [-5.0, 2.27, 23.9], [-4.47, 5.16, 6.54], [-6.71, 3.87, 8.3], [-6.71, -1.29, 10.08], [-4.47, 5.16, 13.54], [-6.71, 3.87, 15.32], [-6.71, -1.29, 17.1], [-4.25, 4.94, 20.7], [-6.83, 3.82, 21.91], [-6.7, -1.42, 23.78], [-8.95, -2.58, 6.54], [-0.0, 7.74, 8.3], [-0.0, 2.58, 10.08], [-8.95, -2.58, 13.54], [0.0, 0.0, 15.32], [0.0, 2.58, 17.1], [-8.96, -2.58, 20.21], [-11.13, -3.86, 21.97], [-10.79, -1.37, 23.92], [-0.0, 5.16, 6.54], [-2.24, 3.87, 8.3], [-2.24, 6.46, 10.08], [-11.18, 1.29, 13.54], [-2.24, 3.87, 15.32], [-2.24, 6.46, 17.1], [-0.26, 5.03, 20.69], [-2.32, 3.87, 23.16], [-2.2, 6.94, 24.03], [-8.88, -1.47, 38.26], [-0.52, 3.28, 37.5], [-9.79, 1.54, 37.5], [-10.74, -3.4, 36.62], [-9.82, -0.51, 35.69], [-0.48, 5.32, 35.69], [-1.43, 2.41, 34.76], [-7.95, -0.49, 33.82], [-9.81, -2.44, 33.82], [-10.75, 0.47, 32.88], [-2.36, 3.38, 31.93], [-0.5, 1.44, 31.93], [-8.88, -1.47, 30.96], [-0.49, 3.38, 30.03], [-9.81, 1.43, 30.0], [-10.74, -3.41, 29.13], [-9.8, -0.54, 28.11], [-0.48, 5.29, 28.14], [-1.47, 2.43, 27.28], [-7.71, -0.42, 26.4], [-10.04, -2.53, 26.43], [-5.15, 2.4, 38.26], [-7.98, 3.28, 37.5], [-6.06, 5.41, 37.5], [-7.01, 0.47, 36.62], [-6.09, 3.36, 35.69], [-7.94, -2.43, 35.69], [-8.88, 2.41, 34.76], [-4.22, 3.38, 33.82], [-6.09, 1.43, 33.82], [-7.02, 4.34, 32.88], [-9.81, 3.38, 31.93], [-7.95, 1.44, 31.93], [-5.17, 2.42, 30.99], [-7.95, 3.38, 30.0], [-6.09, 5.31, 30.02], [-7.02, 0.47, 29.12], [-6.09, 3.39, 28.15], [-7.94, -2.42, 28.1], [-8.9, 2.4, 27.23], [-4.09, 3.54, 26.36], [-6.1, 1.33, 26.46], [-1.42, 6.28, 38.26], [-4.25, -0.59, 37.5], [-2.34, 1.54, 37.5], [-3.29, 4.34, 36.62], [-2.36, -0.51, 35.69], [-4.21, 1.44, 35.69], [-5.15, -1.47, 34.76], [-0.5, 7.26, 33.82], [-2.36, 5.3, 33.82], [-3.29, 0.47, 32.88], [-6.09, -0.5, 31.93], [-4.23, 5.31, 31.93], [-1.42, 6.27, 30.99], [-4.22, -0.49, 30.05], [-2.37, 1.45, 30.05], [-3.28, 4.35, 29.12], [-2.33, -0.48, 28.22], [-4.23, 1.45, 28.18], [-5.1, -1.46, 27.3], [-0.55, 7.39, 26.46], [-2.46, 5.16, 26.37]], "relaxed_positions_A": [[-6.71, 1.29, 6.54], [-8.95, -0.0, 8.3], [-8.95, 2.58, 10.08], [-6.71, 1.29, 13.54], [-8.95, 0.0, 15.32], [-8.95, 2.58, 17.1], [-6.68, 1.26, 20.27], [-8.91, 0.03, 22.0], [-8.97, 2.54, 23.89], [-2.24, 1.29, 6.54], [-4.48, -0.0, 8.3], [-4.47, 2.58, 10.08], [-2.24, 1.29, 13.54], [-4.47, 0.0, 15.32], [-4.47, 2.58, 17.1], [-2.25, 1.53, 20.72], [-4.5, -0.06, 22.05], [-4.99, 2.33, 23.97], [-4.47, 5.16, 6.54], [-6.71, 3.87, 8.3], [-6.71, -1.29, 10.08], [-4.47, 5.16, 13.54], [-6.71, 3.87, 15.32], [-6.71, -1.29, 17.1], [-4.28, 4.97, 20.72], [-6.85, 3.84, 21.99], [-6.75, -1.4, 23.83], [-8.95, -2.58, 6.54], [-0.0, 7.74, 8.3], [-0.0, 2.58, 10.08], [-8.95, -2.58, 13.54], [0.0, 0.0, 15.32], [0.0, 2.58, 17.1], [-9.01, -2.58, 20.26], [-11.16, -3.85, 22.12], [-10.78, -1.35, 23.99], [-0.0, 5.16, 6.54], [-2.24, 3.87, 8.3], [-2.24, 6.46, 10.08], [-11.18, 1.29, 13.54], [-2.24, 3.87, 15.32], [-2.24, 6.46, 17.1], [-0.24, 5.07, 20.69], [-2.28, 3.88, 23.23], [-2.25, 6.94, 24.12], [-8.85, -1.48, 38.34], [-0.5, 3.27, 37.57], [-9.76, 1.53, 37.57], [-10.72, -3.41, 36.69], [-9.79, -0.51, 35.76], [-0.46, 5.31, 35.76], [-1.4, 2.4, 34.83], [-7.93, -0.5, 33.9], [-9.79, -2.45, 33.9], [-10.72, 0.46, 32.95], [-2.34, 3.37, 32.0], [-0.47, 1.43, 32.0], [-8.86, -1.47, 31.06], [-0.47, 3.36, 30.11], [-9.8, 1.43, 30.12], [-10.72, -3.42, 29.2], [-9.79, -0.51, 28.17], [-0.44, 5.27, 28.18], [-1.4, 2.46, 27.28], [-7.74, -0.33, 26.44], [-9.96, -2.65, 26.45], [-5.12, 2.4, 38.34], [-7.95, 3.27, 37.57], [-6.04, 5.4, 37.57], [-6.99, 0.46, 36.69], [-6.07, 3.36, 35.76], [-7.91, -2.44, 35.76], [-8.85, 2.4, 34.83], [-4.2, 3.38, 33.9], [-6.06, 1.42, 33.9], [-7.0, 4.34, 32.95], [-9.79, 3.37, 32.0], [-7.93, 1.43, 32.0], [-5.13, 2.4, 31.07], [-7.93, 3.37, 30.11], [-6.07, 5.31, 30.11], [-7.0, 0.47, 29.21], [-6.12, 3.4, 28.21], [-7.95, -2.43, 28.16], [-8.87, 2.39, 27.27], [-4.03, 3.48, 26.44], [-6.12, 1.3, 26.51], [-1.4, 6.27, 38.34], [-4.23, -0.6, 37.57], [-2.31, 1.53, 37.57], [-3.26, 4.34, 36.69], [-2.34, -0.51, 35.76], [-4.19, 1.44, 35.76], [-5.13, -1.47, 34.83], [-0.47, 7.25, 33.9], [-2.33, 5.3, 33.9], [-3.27, 0.46, 32.95], [-6.06, -0.5, 32.0], [-4.2, 5.31, 32.0], [-1.4, 6.27, 31.07], [-4.2, -0.51, 30.1], [-2.34, 1.44, 30.1], [-3.27, 4.34, 29.21], [-2.33, -0.48, 28.22], [-4.19, 1.43, 28.18], [-5.14, -1.51, 27.32], [-0.47, 7.39, 26.49], [-2.51, 5.18, 26.43]], "largest_force_eV_per_A": 0.068}, "run_times": ["structure search with the learned potential PET-MAD and D3 (108 atoms): 127 s on 16 vCPUs (AMD EPYC).", "r²SCAN+rVV10 potentials and edges of a bulk crystal in our DFT code (3 atoms): 3 s on 16 vCPUs (AMD EPYC).", "HSE06 band edges of a bulk crystal in our DFT code (3 atoms): 5 s on 16 vCPUs (AMD EPYC).", "r²SCAN+rVV10 relaxation of a slab in our DFT code, 6 runs (45 to 108 atoms): 17 to 1,777 s each on 16 vCPUs (AMD EPYC, Intel Xeon).", "r²SCAN+rVV10 single point of a slab in our DFT code, 5 runs (45 to 108 atoms): 26 to 525 s each on 16 vCPUs (AMD EPYC, Intel Xeon)."]}